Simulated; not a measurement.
{"material": "P6₃/m Ca₅P₃O₁₂F(11-20) on R3m InSe(0001)", "family": "junctions of semiconductors and insulators", "design": {"substrate": "InSe R3m", "film": "Ca5P3O12F", "fit": 1}, "method": "One abrupt interface between two stoichiometric slabs in vacuum, at 0 K, with the film strained to the substrate. Indices are on the axes of each space group's standard setting. Each crystal was relaxed beforehand in r²SCAN+rVV10 in VASP. The learned potential PET-MAD ranked its faces and endings, and with D3 chose the arrangement, and but for magnetic metals and some other magnets set the film's thinning and inner displacements and each slab's far face, which DFT holds as they are. r²SCAN+rVV10 in our DFT code (PAW, 480 eV, dipole correction) relaxed up to 6 Å on each side of the interface, and the same atoms of each slab alone, for up to three pairs of endings. The values are those of the pair with the highest work of separation less the cost of its two cuts, which is the potential's less what the bare slabs gain in DFT. Band edges are those of the unstrained bulk crystals in HSE06, plus any spin–orbit shift from r²SCAN in VASP, lined up by the atoms' potentials in each slab's middle, and followed to the interface along any field there.", "check_against_measurements": {"summary": "The valence offsets were compared with published measurements on 103 pairs, whatever face was measured, and the conduction offsets on 40, many of them derived from measured gaps. They were 0.91 and 0.93 eV off (root mean square). Half of the valence offsets were within 0.38 eV, but 19 missed by over 1 eV, and the worst by 3.9 eV. Sorted afterwards, those with a face that is said to be made neutral by a partly filled plane, or with a warning of a field, did no better than predicting no change, and those with a gap of over 6 eV were about 1.2 eV off. The work and the dipole are unchecked. About a fifth of the library was added after this comparison: most of its magnets, ordered alloys and semimetals, every crystal of over 24 atoms, and those with Pr, Nd or a noble gas.", "properties": {"valence offset": {"bar": "missed, with a mean error in a change of 0.92 eV, against a bar of 0.35 and 1.76 for predicting no change", "least_change_taken_as_resolved": "0.95 eV"}, "conduction offset": {"bar": "missed, with a mean error in a change of 0.70 eV, against a bar of 0.35 and 1.42 for predicting no change", "least_change_taken_as_resolved": "0.95 eV"}}}, "known_limit": "Our DFT code often warns that a k-mesh, which is shifted off Γ, lacks the crystal's symmetry. For 107 bulk crystals with that warning, the HSE06 gaps were within 0.1 eV of VASP's. Its effect on the slabs is untested.", "warnings": ["Only those faces of Ca₅P₃O₁₂F that have small cells were tried, so it may have one of lower energy.", "Nothing tests how far the two crystals would react in time, or whether this interface could be grown. Other faces, endings or oxygen contents can give very different values."], "caution": "Some of these results are doubtful; see the notes after them.", "substrate": {"formula": "InSe", "space_group": "R3m", "lattice_lengths_A": [4.022, 4.022, 25.297], "face": "(0001)", "cells_in_the_ending": 1, "outer_planes_before_relaxing": "Se, In at 1.3 Å", "on_the_relaxed_bare_face": "each element's outermost atom lies at a depth of 0.0 Å for Se and 1.3 Å for In", "hse06_gap_eV": 1.12, "r2scan_rvv10_gap_without_spin_orbit_coupling_eV": 0.8, "spin_orbit_coupling_included": true, "bare_ionisation_energy_eV": 5.68, "bare_electron_affinity_eV": 4.55}, "film": {"formula": "Ca5P3O12F", "space_group": "P6_3/m", "lattice_lengths_A": [9.32, 9.32, 6.859], "face": "(11-20)", "cells_in_the_ending": 1, "outer_planes_before_relaxing": "Ca₂OF, O₄ at 1.1 Å, Ca₂PO at 1.4 Å, PO₂ at 1.9 Å (the cut goes through a plane of Ca₄O₂F₂, and leaves it partly filled, with Ca₂OF)", "on_the_relaxed_bare_face": "each element's outermost atom lies at a depth of 0.0 Å for O, 0.6 Å for F, 0.7 Å for Ca and 1.3 Å for P", "note": "The lattice lengths are the unstrained crystal's, and the bare levels the strained film's.", "hse06_gap_eV": 7.54, "r2scan_rvv10_gap_without_spin_orbit_coupling_eV": 6.38, "spin_orbit_coupling_included": false, "bare_ionisation_energy_eV": 7.13, "bare_electron_affinity_eV": -0.42}, "fit": "1 cell of Ca₅P₃O₁₂F(11-20) on 8 of InSe(0001), with [0001] along [10-10], in 112.1 Å² and 264 atoms; the film is strained by +1.6% and −0.3% in the plane and −0.4% along its normal", "values": {"valence_offset_eV": -1.67, "conduction_offset_eV": 4.75, "work_of_separation_J_per_m2": 0.28, "shortest_distance_across_A": 2.89, "interface_dipole_eV": -0.22, "alignment": "straddling (type I), with the lower conduction edge in InSe and the higher valence edge in InSe"}, "standard_errors": {}, "definitions": {"valence_offset_eV": "The film's valence edge less the substrate's.", "conduction_offset_eV": "The film's conduction edge less the substrate's.", "work_of_separation_J_per_m2": "The energy to part the interface into two relaxed slabs, with the film still strained.", "shortest_distance_across_A": "The shortest distance between an atom of the substrate and one of the film.", "interface_dipole_eV": "How far joining raises the film's levels against the substrate's, from where a common vacuum level puts them."}, "search": ["the learned potential PET-MAD, with D3's dispersion, relaxed 32 placings, and has a work of separation of 0.34 J/m² for this one", "InSe ends, before relaxing and in one cell of its face, in Se, In at 1.3 Å", "Ca₅P₃O₁₂F ends, before relaxing and in one cell of its face, in Ca₂OF, O₄ at 1.1 Å, Ca₂PO at 1.4 Å, PO₂ at 1.9 Å (the cut goes through a plane of Ca₄O₂F₂, and leaves it partly filled, with Ca₂OF)"], "other_endings": [], "bonding": "shortest distance across 2.89 Å (O–Se, the film's atom first); contacts within 1.17 times their covalent radii and 0.7 Å of both atoms' shortest: Ca–Se 2.7 per nm² at 2.99–3.25 Å", "structure": {"cell_A": [[0.0, 6.966, 0.0], [-16.088, 0.0, 0.0], [0.0, 0.0, 57.6]], "symbols": "Se In In Se Se In In Se Se In In Se Se In In Se Se In In Se Se In In Se Se In In Se Se In In Se Se In In Se Se In In Se Se In In Se Se In In Se Se In In Se Se In In Se Se In In Se Se In In Se Se In In Se Se In In Se Se In In Se Se In In Se Se In In Se Se In In Se Se In In Se Se In In Se O Ca Ca F O O O O P Ca Ca O P O O O O O O P Ca Ca P O O O O O O P O Ca Ca P O O O O O Ca Ca Ca Ca F F O O O O O P Ca Ca O P O O O O O O P Ca Ca P O O O O O O P O Ca Ca P O O O O O Ca Ca Ca Ca F F O O O O O P Ca Ca O P O O O O O O P Ca Ca P O O O O O O P O Ca Ca P O O O O O Ca Ca Ca Ca F F O O O O O P Ca Ca O P O O O O O O P Ca Ca P O O O O O O P O Ca Ca P O O O O Ca Ca F O", "substrate_atoms": 96, "positions_from_the_learned_potential_A": [[-10.05, 3.49, 7.17], [-12.06, 2.33, 8.45], [-12.07, 2.32, 11.24], [-8.04, 0.0, 12.51], [-12.07, 2.32, 15.62], [-10.06, 1.16, 16.89], [-10.06, 1.16, 19.67], [-12.07, 2.32, 20.94], [-10.06, 1.16, 24.05], [-12.07, 0.0, 25.28], [-14.06, 3.49, 28.18], [-10.06, 1.17, 29.17], [-12.06, 0.01, 7.17], [-14.07, 5.81, 8.45], [-14.08, 5.81, 11.24], [-10.06, 3.48, 12.51], [-14.08, 5.81, 15.62], [-12.07, 4.64, 16.89], [-12.07, 4.64, 19.67], [-14.08, 5.81, 20.94], [-12.07, 4.64, 24.05], [-14.07, 3.49, 25.35], [-0.02, 6.86, 28.01], [-12.06, 4.7, 29.44], [-6.03, 3.49, 7.17], [-8.04, 2.33, 8.45], [-8.04, 2.32, 11.24], [-4.02, 0.0, 12.51], [-8.04, 2.32, 15.62], [-6.03, 1.16, 16.89], [-6.03, 1.16, 19.67], [-8.04, 2.32, 20.94], [-6.03, 1.16, 24.05], [-8.04, 6.96, 25.3], [-10.08, 3.6, 28.11], [-6.03, 1.15, 29.45], [-8.04, 0.01, 7.17], [-10.05, 5.81, 8.45], [-10.06, 5.81, 11.24], [-6.03, 3.48, 12.51], [-10.06, 5.81, 15.62], [-8.04, 4.64, 16.89], [-8.04, 4.64, 19.67], [-10.06, 5.81, 20.94], [-8.04, 4.64, 24.05], [-10.05, 3.49, 25.31], [-12.12, 6.9, 28.04], [-8.03, 4.68, 29.41], [-2.01, 3.49, 7.17], [-4.02, 2.33, 8.45], [-4.02, 2.32, 11.24], [-0.0, 0.0, 12.51], [-4.02, 2.32, 15.62], [-2.01, 1.16, 16.89], [-2.01, 1.16, 19.67], [-4.02, 2.32, 20.94], [-2.01, 1.16, 24.05], [-4.03, 6.96, 25.33], [-6.03, 3.45, 28.15], [-2.0, 1.08, 29.32], [-4.02, 0.01, 7.17], [-6.03, 5.81, 8.45], [-6.03, 5.81, 11.24], [-2.01, 3.48, 12.51], [-6.03, 5.81, 15.62], [-4.02, 4.64, 16.89], [-4.02, 4.64, 19.67], [-6.03, 5.81, 20.94], [-4.02, 4.64, 24.05], [-6.03, 3.49, 25.34], [-7.96, 6.95, 28.08], [-3.99, 4.58, 29.42], [-14.07, 3.49, 7.17], [-16.08, 2.33, 8.45], [-0.0, 2.32, 11.24], [-12.07, 0.0, 12.51], [-0.0, 2.32, 15.62], [-14.08, 1.16, 16.89], [-14.08, 1.16, 19.67], [0.0, 2.32, 20.94], [-14.08, 1.16, 24.05], [-0.0, 6.96, 25.27], [-1.99, 3.46, 28.13], [-14.15, 1.09, 29.31], [-16.08, 0.01, 7.17], [-2.01, 5.81, 8.45], [-2.01, 5.81, 11.24], [-14.08, 3.48, 12.51], [-2.01, 5.81, 15.62], [-16.09, 4.64, 16.89], [0.0, 4.64, 19.67], [-2.01, 5.81, 20.94], [-0.0, 4.64, 24.05], [-2.01, 3.48, 25.32], [-4.08, 6.89, 28.14], [-0.0, 4.62, 29.44], [-14.33, 5.95, 50.43], [-10.55, 4.53, 49.74], [-16.03, 4.63, 49.66], [-5.39, 2.59, 49.9], [-8.95, 5.94, 49.53], [-3.06, 0.1, 49.31], [-2.3, 4.63, 49.28], [-12.05, 5.98, 49.28], [-13.58, 6.04, 49.11], [-3.38, 2.43, 48.97], [-7.17, 2.56, 48.68], [-9.53, 2.62, 48.87], [-2.23, 6.02, 48.57], [-0.73, 6.35, 48.44], [-15.94, 2.68, 48.53], [-14.07, 4.79, 48.26], [-13.89, 0.29, 48.21], [-7.22, 0.32, 48.23], [-7.24, 4.8, 48.07], [-8.15, 6.05, 48.24], [-5.15, 6.07, 47.77], [-13.56, 2.48, 47.63], [-10.37, 2.6, 47.56], [-11.35, 1.44, 47.44], [-11.25, 3.88, 47.62], [-4.61, 3.78, 47.34], [-4.6, 1.3, 47.19], [-2.82, 5.94, 47.13], [-1.95, 2.38, 47.09], [-0.43, 2.62, 47.11], [-9.05, 6.12, 46.97], [-11.44, 6.17, 46.77], [-15.35, 6.17, 46.62], [-5.04, 2.59, 46.48], [-6.57, 2.58, 46.29], [-15.8, 1.5, 46.32], [-0.16, 3.94, 46.34], [-9.42, 2.63, 46.34], [-6.3, 6.09, 45.76], [-2.55, 4.32, 45.51], [-7.99, 4.37, 45.52], [-8.02, 0.85, 45.47], [-2.68, 0.81, 45.49], [-13.33, 6.13, 45.48], [-13.33, 2.74, 45.44], [-4.29, 2.65, 45.14], [-1.14, 6.12, 44.74], [-10.58, 0.38, 44.71], [-10.61, 4.86, 44.73], [-4.02, 6.08, 44.6], [-5.55, 6.09, 44.4], [-11.34, 2.61, 44.42], [-15.29, 2.61, 44.29], [-1.54, 2.6, 44.15], [-10.15, 6.09, 43.92], [-8.61, 6.08, 43.89], [-7.91, 2.61, 43.83], [-5.98, 4.84, 43.62], [-6.0, 0.37, 43.63], [-15.4, 0.37, 43.51], [-15.4, 4.85, 43.51], [-0.22, 6.09, 43.51], [-13.28, 6.09, 43.21], [-5.38, 2.61, 43.13], [-2.35, 2.61, 42.83], [-3.25, 1.36, 42.83], [-3.26, 3.85, 42.83], [-12.67, 3.85, 42.73], [-12.65, 1.36, 42.71], [-10.75, 6.1, 42.51], [-10.05, 2.62, 42.45], [-8.51, 2.61, 42.42], [-1.03, 6.1, 42.19], [-3.37, 6.09, 42.05], [-7.31, 6.09, 41.92], [-13.11, 2.61, 41.94], [-14.63, 2.62, 41.74], [-8.03, 1.36, 41.64], [-8.06, 3.86, 41.63], [-1.41, 2.6, 41.62], [-14.33, 6.1, 41.11], [-10.66, 4.35, 40.85], [-16.04, 4.35, 40.85], [-16.02, 0.87, 40.85], [-10.68, 0.87, 40.85], [-5.3, 6.09, 40.85], [-5.31, 2.61, 40.85], [-12.37, 2.61, 40.58], [-9.2, 6.1, 40.08], [-2.58, 0.37, 40.06], [-2.55, 4.85, 40.06], [-12.06, 6.08, 39.96], [-13.59, 6.09, 39.76], [-3.3, 2.61, 39.77], [-7.25, 2.61, 39.64], [-9.59, 2.6, 39.51], [-2.11, 6.09, 39.28], [-0.56, 6.08, 39.24], [-15.95, 2.61, 39.19], [-14.03, 4.84, 38.98], [-14.05, 0.37, 38.98], [-7.36, 0.37, 38.87], [-7.35, 4.85, 38.87], [-8.26, 6.09, 38.86], [-5.23, 6.09, 38.57], [-13.42, 2.61, 38.49], [-10.39, 2.61, 38.19], [-11.3, 1.36, 38.19], [-11.3, 3.85, 38.18], [-4.63, 3.85, 38.08], [-4.61, 1.36, 38.07], [-2.7, 6.1, 37.87], [-2.01, 2.62, 37.81], [-0.46, 2.61, 37.77], [-9.07, 6.1, 37.55], [-11.41, 6.09, 37.41], [-15.36, 6.09, 37.28], [-5.06, 2.61, 37.29], [-6.59, 2.59, 37.14], [-0.01, 1.37, 36.98], [-0.01, 3.86, 36.99], [-9.46, 2.64, 36.97], [-6.3, 6.14, 36.54], [-2.6, 4.35, 36.2], [-7.92, 4.29, 36.21], [-8.05, 0.83, 36.2], [-2.62, 0.9, 36.19], [-13.36, 6.22, 36.26], [-13.37, 2.62, 36.22], [-4.34, 2.62, 35.93], [-1.18, 6.14, 35.36], [-10.43, 0.44, 35.37], [-10.87, 4.96, 35.42], [-4.03, 6.08, 35.38], [-5.56, 6.08, 35.19], [-11.33, 2.68, 35.1], [-15.27, 2.69, 34.91], [-1.6, 2.65, 34.8], [-10.18, 6.08, 34.61], [-8.65, 5.84, 34.61], [-7.77, 2.45, 34.61], [-6.01, 4.79, 34.5], [-6.0, 0.31, 34.34], [-15.43, 0.41, 34.06], [-15.36, 4.94, 34.26], [-0.24, 6.11, 34.13], [-13.18, 5.98, 34.06], [-5.44, 2.61, 33.88], [-2.42, 2.62, 33.47], [-3.34, 1.36, 33.55], [-3.36, 3.85, 33.48], [-12.79, 3.78, 33.55], [-12.61, 1.31, 33.48], [-10.77, 6.13, 33.2], [-9.84, 2.87, 33.25], [-8.35, 2.5, 33.16], [-1.08, 6.13, 32.83], [-3.42, 6.08, 32.98], [-7.26, 5.89, 32.72], [-13.11, 2.56, 32.65], [-14.62, 2.5, 32.46], [-8.29, 1.1, 32.48], [-7.46, 3.5, 32.4], [-1.52, 2.58, 32.26], [-0.04, 1.05, 31.85], [-10.66, 1.11, 32.07], [-5.25, 6.07, 31.8], [-12.33, 2.51, 31.34]], "relaxed_positions_A": [[-10.05, 3.49, 7.17], [-12.06, 2.33, 8.45], [-12.07, 2.32, 11.24], [-8.04, 0.0, 12.51], [-12.07, 2.32, 15.62], [-10.06, 1.16, 16.89], [-10.06, 1.16, 19.67], [-12.07, 2.32, 20.94], [-10.06, 1.16, 24.05], [-12.07, 0.0, 25.29], [-14.07, 3.5, 28.18], [-10.05, 1.16, 29.16], [-12.06, 0.01, 7.17], [-14.07, 5.81, 8.45], [-14.08, 5.81, 11.24], [-10.06, 3.48, 12.51], [-14.08, 5.81, 15.62], [-12.07, 4.64, 16.89], [-12.07, 4.64, 19.67], [-14.08, 5.81, 20.94], [-12.07, 4.64, 24.05], [-14.07, 3.49, 25.35], [-0.02, 6.87, 28.01], [-12.07, 4.69, 29.44], [-6.03, 3.49, 7.17], [-8.04, 2.33, 8.45], [-8.04, 2.32, 11.24], [-4.02, 0.0, 12.51], [-8.04, 2.32, 15.62], [-6.03, 1.16, 16.89], [-6.03, 1.16, 19.67], [-8.04, 2.32, 20.94], [-6.03, 1.16, 24.05], [-8.03, 6.97, 25.3], [-10.08, 3.6, 28.11], [-6.03, 1.16, 29.43], [-8.04, 0.01, 7.17], [-10.05, 5.81, 8.45], [-10.06, 5.81, 11.24], [-6.03, 3.48, 12.51], [-10.06, 5.81, 15.62], [-8.04, 4.64, 16.89], [-8.04, 4.64, 19.67], [-10.06, 5.81, 20.94], [-8.04, 4.64, 24.05], [-10.06, 3.5, 25.32], [-12.12, 6.9, 28.04], [-8.04, 4.68, 29.4], [-2.01, 3.49, 7.17], [-4.02, 2.33, 8.45], [-4.02, 2.32, 11.24], [0.0, 0.0, 12.51], [-4.02, 2.32, 15.62], [-2.01, 1.16, 16.89], [-2.01, 1.16, 19.67], [-4.02, 2.32, 20.94], [-2.01, 1.16, 24.05], [-4.03, 6.96, 25.33], [-6.03, 3.46, 28.14], [-2.0, 1.09, 29.31], [-4.02, 0.01, 7.17], [-6.03, 5.81, 8.45], [-6.03, 5.81, 11.24], [-2.01, 3.48, 12.51], [-6.03, 5.81, 15.62], [-4.02, 4.64, 16.89], [-4.02, 4.64, 19.67], [-6.03, 5.81, 20.94], [-4.02, 4.64, 24.05], [-6.03, 3.48, 25.34], [-7.96, 6.95, 28.07], [-4.0, 4.59, 29.41], [-14.07, 3.49, 7.17], [-16.08, 2.33, 8.45], [0.0, 2.32, 11.24], [-12.07, 0.0, 12.51], [0.0, 2.32, 15.62], [-14.08, 1.16, 16.89], [-14.08, 1.16, 19.67], [0.0, 2.32, 20.94], [-14.08, 1.16, 24.05], [-0.0, 6.96, 25.27], [-2.0, 3.47, 28.13], [-14.14, 1.1, 29.31], [-16.08, 0.01, 7.17], [-2.01, 5.81, 8.45], [-2.01, 5.81, 11.24], [-14.08, 3.48, 12.51], [-2.01, 5.81, 15.62], [-16.09, 4.64, 16.89], [0.0, 4.64, 19.67], [-2.01, 5.81, 20.94], [0.0, 4.64, 24.05], [-2.01, 3.48, 25.33], [-4.08, 6.9, 28.13], [-0.01, 4.63, 29.43], [-14.32, 5.96, 50.43], [-10.54, 4.54, 49.74], [-16.02, 4.64, 49.67], [-5.39, 2.6, 49.9], [-8.94, 5.94, 49.53], [-3.06, 0.11, 49.31], [-2.29, 4.63, 49.28], [-12.05, 5.98, 49.28], [-13.57, 6.04, 49.11], [-3.37, 2.44, 48.97], [-7.17, 2.57, 48.68], [-9.53, 2.62, 48.87], [-2.23, 6.02, 48.57], [-0.72, 6.35, 48.45], [-15.93, 2.69, 48.53], [-14.06, 4.79, 48.26], [-13.89, 0.29, 48.22], [-7.22, 0.33, 48.24], [-7.24, 4.81, 48.07], [-8.14, 6.06, 48.24], [-5.15, 6.08, 47.77], [-13.55, 2.49, 47.63], [-10.36, 2.6, 47.56], [-11.34, 1.44, 47.44], [-11.25, 3.88, 47.63], [-4.6, 3.79, 47.34], [-4.59, 1.3, 47.19], [-2.81, 5.94, 47.13], [-1.95, 2.39, 47.1], [-0.42, 2.62, 47.11], [-9.04, 6.13, 46.97], [-11.43, 6.17, 46.77], [-15.34, 6.17, 46.62], [-5.04, 2.59, 46.48], [-6.57, 2.58, 46.3], [-15.79, 1.51, 46.32], [-0.15, 3.94, 46.34], [-9.41, 2.63, 46.34], [-6.29, 6.1, 45.76], [-2.54, 4.32, 45.51], [-7.99, 4.37, 45.52], [-8.01, 0.86, 45.48], [-2.67, 0.82, 45.49], [-13.33, 6.14, 45.49], [-13.32, 2.74, 45.44], [-4.29, 2.65, 45.15], [-1.14, 6.13, 44.74], [-10.57, 0.39, 44.71], [-10.6, 4.86, 44.73], [-4.01, 6.09, 44.6], [-5.54, 6.1, 44.41], [-11.33, 2.62, 44.42], [-15.28, 2.62, 44.29], [-1.54, 2.61, 44.15], [-10.14, 6.1, 43.93], [-8.6, 6.09, 43.89], [-7.9, 2.61, 43.83], [-5.98, 4.85, 43.62], [-6.0, 0.38, 43.63], [-15.4, 0.38, 43.51], [-15.39, 4.85, 43.52], [-0.21, 6.1, 43.51], [-13.27, 6.1, 43.21], [-5.37, 2.61, 43.13], [-2.34, 2.61, 42.84], [-3.25, 1.37, 42.83], [-3.25, 3.86, 42.83], [-12.66, 3.86, 42.73], [-12.64, 1.37, 42.71], [-10.74, 6.1, 42.51], [-10.04, 2.63, 42.46], [-8.5, 2.61, 42.42], [-1.02, 6.1, 42.19], [-3.36, 6.1, 42.06], [-7.31, 6.09, 41.93], [-13.1, 2.62, 41.94], [-14.63, 2.63, 41.74], [-8.03, 1.37, 41.64], [-8.05, 3.86, 41.64], [-1.41, 2.61, 41.62], [-14.33, 6.1, 41.12], [-10.65, 4.36, 40.85], [-16.03, 4.36, 40.85], [-16.02, 0.88, 40.85], [-10.67, 0.87, 40.85], [-5.3, 6.1, 40.85], [-5.3, 2.61, 40.85], [-12.36, 2.61, 40.59], [-9.19, 6.11, 40.08], [-2.57, 0.38, 40.06], [-2.55, 4.85, 40.07], [-12.06, 6.09, 39.96], [-13.58, 6.1, 39.76], [-3.29, 2.62, 39.77], [-7.24, 2.62, 39.65], [-9.58, 2.61, 39.51], [-2.1, 6.1, 39.28], [-0.55, 6.09, 39.24], [-15.95, 2.61, 39.19], [-14.02, 4.85, 38.98], [-14.04, 0.38, 38.99], [-7.35, 0.38, 38.87], [-7.35, 4.85, 38.87], [-8.26, 6.1, 38.87], [-5.23, 6.1, 38.57], [-13.42, 2.61, 38.49], [-10.39, 2.61, 38.19], [-11.29, 1.37, 38.19], [-11.3, 3.86, 38.19], [-4.62, 3.86, 38.09], [-4.6, 1.37, 38.07], [-2.7, 6.1, 37.87], [-2.0, 2.63, 37.81], [-0.45, 2.61, 37.77], [-9.06, 6.1, 37.55], [-11.4, 6.1, 37.41], [-15.35, 6.09, 37.28], [-5.06, 2.62, 37.3], [-6.58, 2.59, 37.13], [-0.02, 1.37, 36.97], [-0.02, 3.87, 36.98], [-9.46, 2.64, 36.96], [-6.3, 6.15, 36.54], [-2.59, 4.36, 36.22], [-7.91, 4.3, 36.24], [-8.05, 0.84, 36.21], [-2.6, 0.9, 36.21], [-13.36, 6.23, 36.25], [-13.36, 2.66, 36.21], [-4.32, 2.63, 35.94], [-1.18, 6.14, 35.35], [-10.42, 0.45, 35.34], [-10.89, 4.98, 35.41], [-4.02, 6.09, 35.38], [-5.55, 6.09, 35.2], [-11.33, 2.7, 35.1], [-15.28, 2.69, 34.92], [-1.6, 2.65, 34.78], [-10.17, 6.08, 34.6], [-8.65, 5.84, 34.62], [-7.77, 2.47, 34.6], [-6.0, 4.8, 34.5], [-5.99, 0.31, 34.33], [-15.43, 0.41, 34.05], [-15.35, 4.93, 34.24], [-0.24, 6.11, 34.12], [-13.16, 5.98, 34.06], [-5.43, 2.62, 33.9], [-2.43, 2.63, 33.46], [-3.35, 1.38, 33.53], [-3.36, 3.86, 33.47], [-12.77, 3.79, 33.51], [-12.6, 1.32, 33.46], [-10.75, 6.13, 33.19], [-9.83, 2.89, 33.24], [-8.34, 2.52, 33.15], [-1.08, 6.14, 32.82], [-3.42, 6.09, 33.0], [-7.24, 5.9, 32.75], [-13.1, 2.57, 32.63], [-14.61, 2.51, 32.44], [-8.29, 1.11, 32.47], [-7.45, 3.52, 32.4], [-1.52, 2.58, 32.25], [-0.04, 1.05, 31.88], [-10.64, 1.11, 32.09], [-5.24, 6.06, 31.78], [-12.32, 2.5, 31.31]], "largest_force_eV_per_A": 0.053}, "notes_on_the_results": {"warnings": ["Ca₅P₃O₁₂F's bare levels, and so the dipole, are those of its partly filled plane, and may be far from a real surface's. So may the line-up, where the crystals hardly bond."]}, "run_times": ["structure search with the learned potential PET-MAD and D3 (264 atoms): 758 s on 16 vCPUs (AMD EPYC).", "r²SCAN+rVV10 potentials and edges of a bulk crystal in our DFT code, 2 runs (4 to 42 atoms): 8 to 20 s each on 16 vCPUs (AMD EPYC, Intel Xeon).", "HSE06 band edges of a bulk crystal in our DFT code (4 atoms): 13 s on 16 vCPUs (AMD EPYC).", "HSE06 band edges of a bulk crystal in our DFT code (42 atoms): 17 s on 60 vCPUs (AMD EPYC).", "r²SCAN+rVV10 relaxation of a slab in our DFT code, 3 runs (96 to 264 atoms): 64 to 1,345 s each on 16 vCPUs (AMD EPYC).", "r²SCAN+rVV10 single point of a slab in our DFT code (264 atoms): 391 s on 60 vCPUs (Intel Xeon).", "r²SCAN+rVV10 single point of a slab in our DFT code, 2 runs (96 to 168 atoms): 152 to 173 s each on 16 vCPUs (AMD EPYC)."]}